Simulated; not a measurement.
{"series": "Local modes of C_Ge–v_Ge in germanium, by charge", "what_changes": "the charge", "about": "These values are gathered from the members' own records, and the series may have further members that aren't given here. A pair of members is compared in the methods that have both. The methods disagree on it if two put it in opposite orders, each by more than any stated margin, and it's otherwise too close to tell if one is within that margin. Signs are counted likewise. A percentage is null where the mean size is within the margin. Agreement between methods doesn't show that they're right.", "quantities": [{"quantity": "the harmonic wavenumber of the highest local vibrational mode of the defect's light atoms and their neighbours, in cm⁻¹", "methods_and_checks": ["Plane-wave PAW DFT in VASP, by finite displacements, in cells of 64 to 224 sites. Each method relaxes the defect itself, on one fixed lattice. A mode counts as local only outside the host's phonon bands, so a defect with none may still vibrate faster than one whose mode lies in a gap between them. Another method's value is for the mode that is highest in r²SCAN, though it may not be that method's own highest. It's r²SCAN's value times their ratio, which may be from a smaller cell or fewer k-points. A small v is a vacancy. For modes of heavier atoms, r²SCAN passed a check against 45 measured lines in semiconductors, with none in an oxide. It found no mode for one. Its harmonic values of the rest were 2.0% off on average and 9% at worst, and its changes between defects in one host were 8% off, with the right sign in 269 of the 270 that were over 3%. HSE06 was about 2% off, and PBEsol and RPBE 3 to 4% too low."], "members": [{"member": "-3", "note": "In r²SCAN it lies 113% above the host's phonon bands. The light atom with the largest share is C (93%), which is nearest to Ge at 1.98 Å and Ge at 1.98 Å. A small gap between its levels may soften it.", "r²SCAN": 634.0, "HSE06": 643.0, "PBEsol": 644.0, "RPBE": 637.0}, {"member": "-2", "note": "In r²SCAN it lies 115% above the host's phonon bands. The light atom with the largest share is C (93%), which is nearest to Ge at 1.98 Å and Ge at 1.98 Å.", "r²SCAN": 637.0, "HSE06": 652.0, "PBEsol": 643.0, "RPBE": 641.0}], "agreement": {"margin": 10.0, "all methods": {"on_each_member's_sign": {"agree": 2, "disagree": 0}, "on_each_pair's_order": {"agree": 0, "disagree": 0, "too_close_to_tell": 1}}, "HSE06 against r²SCAN": {"on_each_member's_sign": {"agree": 2, "disagree": 0}, "on_each_pair's_order": {"agree": 0, "disagree": 0, "too_close_to_tell": 1}, "mean_difference": 12.0, "mean_absolute_difference_as_percent_of_the_mean_size": 1.9, "mean_absolute_difference_in_changes_between_members_as_percent_of_their_mean_size": null}, "PBEsol against r²SCAN": {"on_each_member's_sign": {"agree": 2, "disagree": 0}, "on_each_pair's_order": {"agree": 0, "disagree": 0, "too_close_to_tell": 1}, "mean_difference": 8.0, "mean_absolute_difference_as_percent_of_the_mean_size": 1.3, "mean_absolute_difference_in_changes_between_members_as_percent_of_their_mean_size": null}, "RPBE against r²SCAN": {"on_each_member's_sign": {"agree": 2, "disagree": 0}, "on_each_pair's_order": {"agree": 0, "disagree": 0, "too_close_to_tell": 1}, "mean_difference": 3.5, "mean_absolute_difference_as_percent_of_the_mean_size": 0.6, "mean_absolute_difference_in_changes_between_members_as_percent_of_their_mean_size": null}}}]}